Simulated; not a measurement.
{"series": "Thermal ALD on Ti₅Si₃(0001) from Ti(CH3)2Cp2", "what_changes": "the co-reactant", "about": "These values are gathered from the members' own records, and the series may have further members that aren't given here. A pair of members is compared in the methods that have both. The methods disagree on it if two put it in opposite orders, each by more than any stated margin, and it's otherwise too close to tell if one is within that margin. Signs are counted likewise. A percentage is null where the mean size is within the margin. Agreement between methods doesn't show that they're right.", "quantities": [{"quantity": "the width of the film's window of self-limited growth up to 400 °C, in K (25 for each temperature in it)", "methods_and_checks": ["Our own mean-field simulations of thermal ALD on one face of the film, every 25 °C from 50 to 650 °C, with rate constants from plane-wave DFT: rev-vdW-DF2's structures and vibrations, and each functional's single points. Doses are 10 Pa of the precursor for 2 s and 100 Pa of each co-reactant for 10 s. optB88-vdW is close kin to rev-vdW-DF2, and RPBE has no dispersion, which can give a molecule a false barrier to landing. The model has only the film's own surface and buries free carbon only where a quantity says so, so it can miss the decomposition that ends a real window. It assumes that by-products never return, so that an uphill cycle can run, that a dose of Si or B limits itself, and that just one layer of a compound film can react in a cycle, and mixes freely. It also assumes that H and a co-reactant's own species don't crowd the precursor's, though in DFT's layers they do. Many windows rest on that, so a note gives rev-vdW-DF2's value with shared crowding where it differs. Each cycle has its own list of steps, whose choice can change a carbon-bearing precursor's growth hundreds of times, and decide whether there is any. A full layer can jam, since a step's products need their whole size in it, which can give a false lack of growth. Growth can be very sensitive to those sizes: making one residue 7% smaller cut one cycle's a hundredfold, and giving fragments that differ only in H their own sizes, in place of one, moved some onsets by over 200 K, in several functionals alike. Growth counts as the film's where it's near its composition, the precursor doesn't go on depositing with its residues, and no one foreign solid stays favoured, with over one atom a nm² of its foreign elements on the face, through all the doses (in unlimited growth, the precursor's) of the last cycle, or of most of the last ones where they swing. One usually is after some dose, so a real film may be impure. Growth doesn't count as self-limited where a longer dose of the precursor, or of a co-reactant with Al or Zn, was found to raise the deposit steeply, to several layers. All four functionals put every checked deposition from a halide, a carbonyl or RuO4 too far uphill, by about half of its enthalpy's mean size, so a lack of growth, or etching, may be false even where they agree. This model missed our pass mark against published processes (70% of each outcome right, and temperatures within 50 K, better than guessing their median and 75% in order). So did an earlier version, whose cases guided its changes. It ran at its own doses, on flat faces, and is fitted to no case, but wasn't built blind to any. Growth counted, self-limited or not, at any temperature that the paper tried, unless one foreign solid stayed favoured. The figures are rev-vdW-DF2's. Its new cases are too few for a pass. Of 6 processes that grew the metal, it grew it in 3, but all of those are just old cases with one more dose. In 6 that grew an oxide or a nitride, it grew no metal, but nothing else either. For 7 precursors, its temperatures of decomposition were a mean 219 K from the published ones (42% of the absolute temperature; +162 K with its sign), or 120 K (23%; +40 K) if their carbon can become graphite, against 85 K for guessing their median. Many of the published ones are only upper bounds, and one is disputed. On the old cases, which are no test of the changes, it grew the metal in 19 of the 24 that did (RPBE in 4, and rev-vdW-DF2 in 2 if every adsorbate crowds every other), and wrongly in 3 of the 11 that didn't. It was off by 78 K (16%; +58 K) in 18 lowest reported temperatures of growth, against 47 K for guessing, and by 267 K (50%; +255 K) in 8 of decomposition, or 126 K (24%; +37 K) with graphite, against 86 K. Temperatures outside 50 to 650 °C count as those ends, and without graphite 9 of the 15 precursors didn't decompose below 650 °C. Most of the processes that grew the metal burn the ligands of Ru, Rh or Ir, and none confirms the model's growth from a chloride, or of a silicide or an aluminide. The model also missed our pass mark on published processes for Co, Cu, Ni, Pt, W and four nitrides, with no silicide or aluminide among them. They were listed beforehand, but the model was then changed after runs on closely related cycles, and a few weren't calculated. In rev-vdW-DF2 it grew the metal in 13 of 15 that did (7 if every adsorbate crowds every other, and 4 in RPBE), though two of those were only a Cu precursor's own decomposition. The count stayed at 13 until more of nitrogen's steps were added, which made it 14, but that came after these results had been seen, so the gain is no test. It grew the metal in just 2 of 12 more that had been set aside as poorer tests. It grew a conducting nitride in 2 of 10 that did, and only from 450 °C. Of 28 that gave an oxide, another nitride or nothing, it wrongly grew the conductor in 11 (4 with that crowding), and nothing in 14. With O₂ or O₃ as the only co-reactant, all 12 processes of Co, Cu, Ni and W really gave oxides, but it gave the metal in 7. It was off by a mean 122 K (23% of the absolute temperature; +89 K with its sign) in 11 lowest reported temperatures of growth, most of all on the nitrides, against 79 K for guessing their median. In 11 temperatures of decomposition, many only bounds and none on Cu or Ni, it was off by 264 K (51%; +264 K), or 135 K (26%; +84 K) with graphite, against 66 K. Those figures count as 650 °C the 2 that didn't grow below that, and the 7 that didn't decompose (1 with graphite)."], "members": [{"member": "Si2Cl6 and then H2", "note": "The precursor's carbon has no sink in the model's main runs, so any that stays shuts the face, and limits the growth by assumption. A lack of deposition by the precursor alone, or a window's upper end, is therefore no sign that it's stable. In the other limit, if its carbon can also become graphite with no barrier, which may be too easy, the precursor alone still stops up to 650 °C in rev-vdW-DF2. Other residues, or fragments that don't reach bare C, can still shut the face, so that is no sign of stability either. In rev-vdW-DF2 at 350 to 400 °C a dose converts or removes nearly all of the main solid in the one layer within reach, so with a deeper reach it might go on. Near or below the simulated amounts of C*, DFT's layers rebuild the face or react, so their saturation is unsure, and a real face may go on reacting.", "rev-vdW-DF2": 0.0, "r²SCAN+rVV10": 0.0, "optB88-vdW": 0.0, "RPBE": 0.0}, {"member": "Si2H6", "note": "The precursor's carbon has no sink in the model's main runs, so any that stays shuts the face, and limits the growth by assumption. A lack of deposition by the precursor alone, or a window's upper end, is therefore no sign that it's stable. In the other limit, if its carbon can also become graphite with no barrier, which may be too easy, the precursor alone still stops up to 650 °C in rev-vdW-DF2. Other residues, or fragments that don't reach bare C, can still shut the face, so that is no sign of stability either.", "rev-vdW-DF2": 0.0, "r²SCAN+rVV10": 0.0, "optB88-vdW": 0.0, "RPBE": 0.0}, {"member": "Si3H8", "note": "The precursor's carbon has no sink in the model's main runs, so any that stays shuts the face, and limits the growth by assumption. A lack of deposition by the precursor alone, or a window's upper end, is therefore no sign that it's stable. In the other limit, if its carbon can also become graphite with no barrier, which may be too easy, the precursor alone still stops up to 650 °C in rev-vdW-DF2. Other residues, or fragments that don't reach bare C, can still shut the face, so that is no sign of stability either.", "rev-vdW-DF2": 0.0, "r²SCAN+rVV10": 0.0, "optB88-vdW": 0.0, "RPBE": 0.0}, {"member": "SiCl4 and then H2", "note": "The precursor's carbon has no sink in the model's main runs, so any that stays shuts the face, and limits the growth by assumption. A lack of deposition by the precursor alone, or a window's upper end, is therefore no sign that it's stable. In the other limit, if its carbon can also become graphite with no barrier, which may be too easy, the precursor alone still stops up to 650 °C in rev-vdW-DF2. Other residues, or fragments that don't reach bare C, can still shut the face, so that is no sign of stability either. In rev-vdW-DF2 and optB88-vdW the equations couldn't be integrated at some temperatures up to 400 °C, which count as giving no growth. In rev-vdW-DF2 at 350 °C a dose converts or removes nearly all of the main solid in the one layer within reach, so with a deeper reach it might go on.", "rev-vdW-DF2": 0.0, "r²SCAN+rVV10": 0.0, "optB88-vdW": 0.0, "RPBE": 0.0}, {"member": "SiH2Cl2", "note": "The precursor's carbon has no sink in the model's main runs, so any that stays shuts the face, and limits the growth by assumption. A lack of deposition by the precursor alone, or a window's upper end, is therefore no sign that it's stable. In the other limit, if its carbon can also become graphite with no barrier, which may be too easy, the precursor alone still stops up to 650 °C in rev-vdW-DF2. Other residues, or fragments that don't reach bare C, can still shut the face, so that is no sign of stability either. In RPBE the equations couldn't be integrated at some temperatures up to 400 °C, which count as giving no growth. At 175 and 250 to 275 °C in RPBE the cycles don't settle, but swing, and their mean is given. Such swings need the model's uniform layer, and may not be real. In rev-vdW-DF2 at 275 to 400 °C a dose converts or removes nearly all of the main solid in the one layer within reach, so with a deeper reach it might go on.", "rev-vdW-DF2": 0.0, "r²SCAN+rVV10": 0.0, "optB88-vdW": 0.0, "RPBE": 0.0}, {"member": "SiH2I2", "note": "The precursor's carbon has no sink in the model's main runs, so any that stays shuts the face, and limits the growth by assumption. A lack of deposition by the precursor alone, or a window's upper end, is therefore no sign that it's stable. In the other limit, if its carbon can also become graphite with no barrier, which may be too easy, the precursor alone still stops up to 650 °C in rev-vdW-DF2. Other residues, or fragments that don't reach bare C, can still shut the face, so that is no sign of stability either. Up to 400 °C the film is etched as TiI4 (which is assumed to be as volatile as TiBr4) in only some functionals (300 to 350 °C in rev-vdW-DF2; 250 to 400 °C in optB88-vdW; 200 to 325 °C in RPBE), so that may be their error.", "rev-vdW-DF2": 0.0, "r²SCAN+rVV10": 0.0, "optB88-vdW": 0.0, "RPBE": 0.0}, {"member": "SiH3CH3", "note": "The precursor's carbon has no sink in the model's main runs, so any that stays shuts the face, and limits the growth by assumption. A lack of deposition by the precursor alone, or a window's upper end, is therefore no sign that it's stable. In the other limit, if its carbon can also become graphite with no barrier, which may be too easy, the precursor alone still stops up to 650 °C in rev-vdW-DF2. Other residues, or fragments that don't reach bare C, can still shut the face, so that is no sign of stability either. Near or below the simulated amounts of C*, DFT's layers rebuild the face or react, so their saturation is unsure, and a real face may go on reacting.", "rev-vdW-DF2": 0.0, "r²SCAN+rVV10": 0.0, "optB88-vdW": 0.0, "RPBE": 0.0}, {"member": "SiH3Cl", "note": "The precursor's carbon has no sink in the model's main runs, so any that stays shuts the face, and limits the growth by assumption. A lack of deposition by the precursor alone, or a window's upper end, is therefore no sign that it's stable. In the other limit, if its carbon can also become graphite with no barrier, which may be too easy, the precursor alone still stops up to 650 °C in rev-vdW-DF2. Other residues, or fragments that don't reach bare C, can still shut the face, so that is no sign of stability either.", "rev-vdW-DF2": 0.0, "r²SCAN+rVV10": 0.0, "optB88-vdW": 0.0, "RPBE": 0.0}, {"member": "SiH3N(CH3)2", "note": "The precursor's carbon has no sink in the model's main runs, so any that stays shuts the face, and limits the growth by assumption. A lack of deposition by the precursor alone, or a window's upper end, is therefore no sign that it's stable. In the other limit, if its carbon can also become graphite with no barrier, which may be too easy, the precursor alone still stops up to 650 °C in rev-vdW-DF2. Other residues, or fragments that don't reach bare C, can still shut the face, so that is no sign of stability either.", "rev-vdW-DF2": 0.0, "r²SCAN+rVV10": 0.0, "optB88-vdW": 0.0, "RPBE": 0.0}, {"member": "SiH4", "note": "The precursor's carbon has no sink in the model's main runs, so any that stays shuts the face, and limits the growth by assumption. A lack of deposition by the precursor alone, or a window's upper end, is therefore no sign that it's stable. In the other limit, if its carbon can also become graphite with no barrier, which may be too easy, the precursor alone still stops up to 650 °C in rev-vdW-DF2. Other residues, or fragments that don't reach bare C, can still shut the face, so that is no sign of stability either.", "rev-vdW-DF2": 0.0, "r²SCAN+rVV10": 0.0, "optB88-vdW": 0.0, "RPBE": 0.0}, {"member": "SiH4 and then H2", "note": "The precursor's carbon has no sink in the model's main runs, so any that stays shuts the face, and limits the growth by assumption. A lack of deposition by the precursor alone, or a window's upper end, is therefore no sign that it's stable. In the other limit, if its carbon can also become graphite with no barrier, which may be too easy, the precursor alone still stops up to 650 °C in rev-vdW-DF2. Other residues, or fragments that don't reach bare C, can still shut the face, so that is no sign of stability either. Near or below the simulated amounts of C*, DFT's layers rebuild the face or react, so their saturation is unsure, and a real face may go on reacting.", "rev-vdW-DF2": 0.0, "r²SCAN+rVV10": 0.0, "optB88-vdW": 0.0, "RPBE": 0.0}, {"member": "SiHCl3 and then H2", "note": "The precursor's carbon has no sink in the model's main runs, so any that stays shuts the face, and limits the growth by assumption. A lack of deposition by the precursor alone, or a window's upper end, is therefore no sign that it's stable. In the other limit, if its carbon can also become graphite with no barrier, which may be too easy, the precursor alone still stops up to 650 °C in rev-vdW-DF2. Other residues, or fragments that don't reach bare C, can still shut the face, so that is no sign of stability either. In rev-vdW-DF2, optB88-vdW and RPBE the equations couldn't be integrated at some temperatures up to 400 °C, which count as giving no growth. In rev-vdW-DF2 at 300 to 350 °C a dose converts or removes nearly all of the main solid in the one layer within reach, so with a deeper reach it might go on.", "rev-vdW-DF2": 0.0, "r²SCAN+rVV10": 0.0, "optB88-vdW": 0.0, "RPBE": 0.0}], "agreement": {"margin": 25.0, "all methods but RPBE": {"on_each_member's_sign": {"agree": 0, "disagree": 0, "too_close_to_tell": 12}, "on_each_pair's_order": {"agree": 0, "disagree": 0, "too_close_to_tell": 66}}, "all methods": {"on_each_member's_sign": {"agree": 0, "disagree": 0, "too_close_to_tell": 12}, "on_each_pair's_order": {"agree": 0, "disagree": 0, "too_close_to_tell": 66}}, "r²SCAN+rVV10 against rev-vdW-DF2": {"on_each_member's_sign": {"agree": 0, "disagree": 0, "too_close_to_tell": 12}, "on_each_pair's_order": {"agree": 0, "disagree": 0, "too_close_to_tell": 66}, "mean_difference": 0.0, "mean_absolute_difference_as_percent_of_the_mean_size": null, "mean_absolute_difference_in_changes_between_members_as_percent_of_their_mean_size": null}, "optB88-vdW against rev-vdW-DF2": {"on_each_member's_sign": {"agree": 0, "disagree": 0, "too_close_to_tell": 12}, "on_each_pair's_order": {"agree": 0, "disagree": 0, "too_close_to_tell": 66}, "mean_difference": 0.0, "mean_absolute_difference_as_percent_of_the_mean_size": null, "mean_absolute_difference_in_changes_between_members_as_percent_of_their_mean_size": null}, "RPBE against rev-vdW-DF2": {"on_each_member's_sign": {"agree": 0, "disagree": 0, "too_close_to_tell": 12}, "on_each_pair's_order": {"agree": 0, "disagree": 0, "too_close_to_tell": 66}, "mean_difference": 0.0, "mean_absolute_difference_as_percent_of_the_mean_size": null, "mean_absolute_difference_in_changes_between_members_as_percent_of_their_mean_size": null}}}]}